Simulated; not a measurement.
{"title": "I dissolved in Al₃Sc, between its sites and at its vacancies", "series": ["I in intermetallic compounds, at vacancies", "I in intermetallic compounds, between the sites", "Light impurities in Al₃Sc, at Al vacancies", "Light impurities in Al₃Sc, at Sc vacancies", "Light impurities in Al₃Sc, between the sites"], "method": "Plane-wave PAW DFT in VASP 6.6.1, in a neutral periodic cell of the ideal crystal, of fixed size, with no spin–orbit coupling. The supercells have no spin, though PBEsol tested the guest's main structures for a moment. The learned potentials PET-OMat-S 1.0 and PET-MAD-S 1.6 proposed structures and shaped the optimiser's steps, and give none of the values. r²SCAN relaxed them with quicker settings: a coarse 2×2×2 k-mesh, a smearing of 0.2 eV, a cutoff of 400 eV, and softer PAW datasets, some with fewer semicore shells. Those also gave the guest's force constants, by central differences with the host held still. Its final energies are single points at 500 eV, with the recommended or harder datasets, on a 5×5×5 mesh in the coarse mesh's density (Harris's energy), extrapolated from a smearing of 0.1 eV to none. For those each structure was given any symmetry that it had within 0.1 Å, and stretched to those datasets' lattice, which was relaxed at 800 eV. r²SCAN+rVV10, PBEsol and RPBE gave single points at those structures on the coarse mesh, stretched to each one's own lattice (for r²SCAN+rVV10 only to first order, by the pressure), and take r²SCAN's correction for the mesh and its force constants. Each relaxed its own gases and elements.", "search": "Each potential relaxed the guest from starts all over the crystal and within 2.8 Å of each vacancy, and shook the lowest forms. Forms with a neighbour of another element in the vacancy, and the guest at that neighbour's site, were also sought. r²SCAN screened the unlike low ones by single points, and relaxed the likeliest. A lower form can be missed, and the guest meets no other defect or guest. Twenty random cases were searched again, harder and from another seed but with the same potentials. They gave no lower interstitial, and one trap that was 0.04 eV lower. ", "definitions": "A solution energy is that of putting one guest atom in the crystal, in the lowest form found, and is positive where that costs energy. It's static unless it has the zero-point energies, of the guest and the gas alone. At a vacancy the guest may take the empty site or lie beside it, and the removed atom joins its own pure element (face-centred cubic Al; hexagonal close-packed Sc), so those energies are lower in a crystal that is poor in that element, and the sites are not for one equilibrium. A binding energy is that gained when an interstitial guest meets a vacancy that is already there. A solubility is the guests per host atom in equilibrium with 1 bar of each named gas, for an ideal gas and guests that don't meet. Above about −2 it only says how far the guest's activity must fall for the solution to be dilute, and any compound that the guest forms with the host would cap it. Values at a temperature count the guest's own harmonic vibrations and its equivalent places, but not the host's vibrations, expansion, melting or changes of phase, which can be worth a decade or two. A relaxation volume is the defect's swelling of the crystal at a fixed shape: the rise in the cell's pressure times its volume, over the bulk modulus for an even scaling of the perfect crystal. A free crystal's can differ much where the crystal is anisotropic or its atoms shift under pressure, and a small one even in sign. The strain energy is roughly what the even swelling would release, and hasn't been taken off.", "known_errors": "We found no sound measurement for this sort of guest and host, so these values are unchecked. In tests, a still finer mesh moved solution and binding energies by up to 0.07 eV (6%) in eight cases, harder datasets at 600 eV by up to 0.04 eV (1%) in six, and a self-consistent density moved five solution energies by up to 0.03 eV (1%). Seventeen metals' vacancies were within 3% of a second program's. The fine mesh's own correction can be 0.6 eV (20 to 60%), so the other methods, which borrow it, aren't wholly independent. The cell's size wasn't tested. Relaxation volumes come from the coarse mesh, and were up to 12% off for five interstitials, and probably about 20% for copper's vacancy, though one doubtful test gave 50%.", "doubts": ["Some of these results are doubtful; see the notes after them."], "host": {"name": "Al₃Sc", "structure": "Cu₃Au type", "space_group": "Pm-3m (221)", "r²SCAN lattice constants, Å": [4.087, 4.087, 4.087], "r²SCAN bulk modulus, under a uniform stretch with no relaxation, GPa": 92, "supercell": "108 sites, about 12 Å or more from their images", "formation energy, eV per atom": {"r²SCAN": -0.49, "r²SCAN+rVV10": -0.49, "PBEsol": -0.47, "RPBE": -0.44}, "r²SCAN mean Bader charges, e": {"Al": -0.42, "Sc": 1.25}}, "forms": {"as an interstitial": {"solution energy, eV": {"from I₂ gas": {"static": {"r²SCAN": 5.55, "r²SCAN+rVV10": 5.35, "PBEsol": 5.17, "RPBE": 5.4}, "with zero-point energies": {"r²SCAN": 5.56, "r²SCAN+rVV10": 5.37, "PBEsol": 5.18, "RPBE": 5.42}}, "from HI, leaving H₂": {"static": {"r²SCAN": 5.62, "r²SCAN+rVV10": 5.42, "PBEsol": 5.25, "RPBE": 5.44}, "with zero-point energies": {"r²SCAN": 5.64, "r²SCAN+rVV10": 5.43, "PBEsol": 5.26, "RPBE": 5.46}}}, "agreement": "r²SCAN, r²SCAN+rVV10, PBEsol and RPBE put the static solution energy from I₂ gas from 5.17 to 5.55 eV, a spread of 7% of r²SCAN's value.", "log₁₀ of the solubility in this form": {"under I₂": {"100 °C": {"r²SCAN": -79.7, "r²SCAN+rVV10": -77.1, "PBEsol": -74.6, "RPBE": -77.8}, "400 °C": {"r²SCAN": -46.1, "r²SCAN+rVV10": -44.7, "PBEsol": -43.3, "RPBE": -45.0}, "800 °C": {"r²SCAN": -30.5, "r²SCAN+rVV10": -29.6, "PBEsol": -28.7, "RPBE": -29.8}}, "under HI and H₂": {"100 °C": {"r²SCAN": -81.4, "r²SCAN+rVV10": -78.6, "PBEsol": -76.3, "RPBE": -79.0}, "400 °C": {"r²SCAN": -47.2, "r²SCAN+rVV10": -45.7, "PBEsol": -44.5, "RPBE": -45.9}, "800 °C": {"r²SCAN": -31.3, "r²SCAN+rVV10": -30.4, "PBEsol": -29.6, "RPBE": -30.5}}}, "r²SCAN's lowest form": {"form": "The guest is on a site of Al, 0.31 Å from its centre. Site with no atom of its own within 0.7 Å: Al (4.4 Å from the guest). An atom of Al (3.0 Å from the guest) lies off the sites, or shares one. An atom of Al (5.4 Å from the guest) lies off the sites, or shares one.", "guest's nearest atoms' distances, Å": {"Al": [2.89, 2.89, 2.89, 2.89, 2.99, 3.39, 3.39, 3.39, 3.39, 3.75], "Sc": [2.94, 2.94, 2.94, 2.94]}, "guest's Bader charge, e": -1.18, "guest's Bader volume, Å³": 28.6, "quanta of the guest's vibrations, meV": [13, 14, 14], "relaxation volume, Å³": 43.5, "strain energy of the fixed cell, eV": 0.29, "atoms around the guest (x y z from it, Å)": "Al 0.00 -2.22 1.86; Al -2.22 0.00 1.86; Al 2.22 0.00 1.86; Al 0.00 2.22 1.86; Sc -2.07 -2.07 -0.30; Sc 2.07 -2.07 -0.30; Sc -2.07 2.07 -0.30; Sc 2.07 2.07 -0.30; Al 0.00 0.00 -2.99; Al 0.00 -2.46 -2.34; Al -2.46 0.00 -2.34; Al 2.46 0.00 -2.34; Al 0.00 2.46 -2.34"}}, "at the Al vacancy": {"lone vacancy's formation energy, eV": {"r²SCAN": 1.53, "r²SCAN+rVV10": 1.59, "PBEsol": 1.6, "RPBE": 1.36}, "solution energy, with the making of the vacancy, eV": {"from I₂ gas": {"static": {"r²SCAN": 3.09, "r²SCAN+rVV10": 2.85, "PBEsol": 2.5, "RPBE": 3.11}, "with zero-point energies": {"r²SCAN": 3.1, "r²SCAN+rVV10": 2.86, "PBEsol": 2.51, "RPBE": 3.12}}, "from HI, leaving H₂": {"static": {"r²SCAN": 3.17, "r²SCAN+rVV10": 2.92, "PBEsol": 2.59, "RPBE": 3.15}, "with zero-point energies": {"r²SCAN": 3.18, "r²SCAN+rVV10": 2.93, "PBEsol": 2.6, "RPBE": 3.16}}}, "binding energy, eV": {"static": {"r²SCAN": 3.99, "r²SCAN+rVV10": 4.1, "PBEsol": 4.26, "RPBE": 3.66}, "with zero-point energies": {"r²SCAN": 3.99, "r²SCAN+rVV10": 4.1, "PBEsol": 4.26, "RPBE": 3.66}}, "agreement": "r²SCAN, r²SCAN+rVV10, PBEsol and RPBE put the static binding energy from 3.66 to 4.26 eV, a spread of 15% of r²SCAN's value.", "log₁₀ of the vacancies per host atom that would trap half of the guests": {"100 °C": {"r²SCAN": -53.8, "r²SCAN+rVV10": -55.3, "PBEsol": -57.5, "RPBE": -49.3}, "400 °C": {"r²SCAN": -29.8, "r²SCAN+rVV10": -30.6, "PBEsol": -31.9, "RPBE": -27.3}, "800 °C": {"r²SCAN": -18.7, "r²SCAN+rVV10": -19.2, "PBEsol": -20.0, "RPBE": -17.1}}, "in r²SCAN": {"form": "The guest is on a site of Al, 0.0 Å from its centre.", "guest's nearest atoms' distances, Å": {"Sc": [2.91, 2.91, 2.91, 2.91], "Al": [3.06, 3.06, 3.06, 3.06, 3.06, 3.06, 3.06, 3.06]}, "guest's Bader charge, e": -1.12, "guest's Bader volume, Å³": 28.5, "quanta of the guest's vibrations, meV": [9, 15, 15], "relaxation volume, Å³": 16.4, "strain energy of the fixed cell, eV": 0.04, "atoms around the guest (x y z from it, Å)": "Sc -2.06 -2.06 0.00; Sc 2.06 -2.06 0.00; Sc -2.06 2.06 0.00; Sc 2.06 2.06 0.00; Al 0.00 -2.19 2.14; Al -2.19 0.00 2.14; Al 2.19 0.00 2.14; Al 0.00 2.19 2.14; Al 0.00 -2.19 -2.14; Al -2.19 0.00 -2.14; Al 2.19 0.00 -2.14; Al 0.00 2.19 -2.14"}}, "at the Sc vacancy": {"lone vacancy's formation energy, eV": {"r²SCAN": 2.48, "r²SCAN+rVV10": 2.55, "PBEsol": 2.49, "RPBE": 2.18}, "solution energy, with the making of the vacancy, eV": {"from I₂ gas": {"static": {"r²SCAN": 5.59, "r²SCAN+rVV10": 5.37, "PBEsol": 4.82, "RPBE": 5.23}, "with zero-point energies": {"r²SCAN": 5.6, "r²SCAN+rVV10": 5.38, "PBEsol": 4.83, "RPBE": 5.24}}, "from HI, leaving H₂": {"static": {"r²SCAN": 5.67, "r²SCAN+rVV10": 5.44, "PBEsol": 4.9, "RPBE": 5.27}, "with zero-point energies": {"r²SCAN": 5.68, "r²SCAN+rVV10": 5.45, "PBEsol": 4.91, "RPBE": 5.28}}}, "binding energy, eV": {"static": {"r²SCAN": 2.44, "r²SCAN+rVV10": 2.54, "PBEsol": 2.84, "RPBE": 2.35}, "with zero-point energies": {"r²SCAN": 2.44, "r²SCAN+rVV10": 2.54, "PBEsol": 2.84, "RPBE": 2.35}}, "agreement": "r²SCAN, r²SCAN+rVV10, PBEsol and RPBE put the static binding energy from 2.35 to 2.84 eV, a spread of 20% of r²SCAN's value.", "log₁₀ of the vacancies per host atom that would trap half of the guests": {"100 °C": {"r²SCAN": -34.0, "r²SCAN+rVV10": -35.3, "PBEsol": -39.4, "RPBE": -32.7}, "400 °C": {"r²SCAN": -19.3, "r²SCAN+rVV10": -20.0, "PBEsol": -22.3, "RPBE": -18.6}, "800 °C": {"r²SCAN": -12.5, "r²SCAN+rVV10": -12.9, "PBEsol": -14.4, "RPBE": -12.0}}, "in r²SCAN": {"form": "The guest is on a site of Al, 0.01 Å from its centre. An atom of Al (3.1 Å from the guest) stands on a site of Sc.", "guest's nearest atoms' distances, Å": {"Sc": [2.9, 2.91, 2.91], "Al": [3.02, 3.02, 3.02, 3.02, 3.06, 3.06, 3.06, 3.06, 3.1]}, "guest's Bader charge, e": -1.13, "guest's Bader volume, Å³": 28.6, "quanta of the guest's vibrations, meV": [11, 13, 15], "relaxation volume, Å³": 15.1, "strain energy of the fixed cell, eV": 0.04, "atoms around the guest (x y z from it, Å)": "Sc 2.05 2.05 0.00; Sc 2.08 -2.04 0.00; Sc -2.04 2.08 0.00; Al -0.06 -2.18 2.09; Al -2.18 -0.06 2.09; Al -0.06 -2.18 -2.09; Al -2.18 -0.06 -2.09; Al 2.19 0.00 2.14; Al 0.00 2.19 2.14; Al 2.19 0.00 -2.14; Al 0.00 2.19 -2.14; Al -2.19 -2.19 0.00"}}}, "notes_on_the_results": {"doubts": ["In the lowest interstitial at least one of the host's atoms has left its own site, which may take a high barrier. The values assume that such an atom stays near, though it may go off altogether and leave the guest with a vacancy.", "The fixed cell holds 0.29 eV of strain with the lowest interstitial, and in a larger one its energy would probably be lower by half of that or more."]}, "run_times": ["a perfect crystal, relaxed in r²SCAN in VASP, 4 runs (1 to 4 atoms): 45 to 265 s each on 32 vCPUs (AMD EPYC).", "a perfect crystal, relaxed in PBEsol in VASP, 3 runs (1 to 4 atoms): 27 to 106 s each on 32 vCPUs (AMD EPYC).", "a perfect crystal, relaxed in RPBE in VASP, 3 runs (1 to 4 atoms): 27 to 97 s each on 32 vCPUs (AMD EPYC).", "a perfect crystal, relaxed in r²SCAN+rVV10 in VASP, 3 runs (1 to 4 atoms): 52 to 306 s each on 32 vCPUs (AMD EPYC).", "a reference gas, relaxed in r²SCAN in VASP, with its vibrations, 3 runs (2 atoms): 191 to 381 s each on 16 vCPUs (AMD EPYC, Intel Xeon).", "a reference gas, relaxed in PBEsol in VASP, with its vibrations, 3 runs (2 atoms): 65 to 195 s each on 16 vCPUs (AMD EPYC).", "a reference gas, relaxed in RPBE in VASP, with its vibrations, 3 runs (2 atoms): 65 to 102 s each on 16 vCPUs (AMD EPYC).", "a reference gas, relaxed in r²SCAN+rVV10 in VASP, with its vibrations, 3 runs (2 atoms): 435 to 550 s each on 16 vCPUs (AMD EPYC, Intel Xeon).", "single points in r²SCAN and r²SCAN+rVV10 in VASP, with Bader charges by critic2, and r²SCAN's levels on the fine mesh, 7 runs (107 to 109 atoms): 1,642 to 4,163 s each on 32 vCPUs (AMD EPYC, Intel Xeon).", "a PBEsol single point in VASP, on the coarse mesh, 7 runs (107 to 109 atoms): 291 to 536 s each on 16 vCPUs (AMD EPYC).", "a RPBE single point in VASP, on the coarse mesh, 7 runs (107 to 109 atoms): 428 to 884 s each on 16 vCPUs (AMD EPYC, Intel Xeon).", "a search for forms and paths with the learned potential PET-OMat-S 1.0, which only proposes structures (109 atoms): 1,617 s on 8 vCPUs (AMD EPYC).", "a search for forms and paths with the learned potential PET-MAD-S 1.6, which only proposes structures (109 atoms): 1,534 s on 8 vCPUs (AMD EPYC).", "the choice of the next runs, with any further paths from the learned potential PET-OMat-S 1.0, 5 runs: 3 to 121 s each on 4 vCPUs (AMD EPYC, Intel Xeon).", "a r²SCAN single point in VASP, to screen a proposed structure, 12 runs (107 to 109 atoms): 410 to 1,937 s each on 16 vCPUs (AMD EPYC, Intel Xeon).", "a r²SCAN relaxation in VASP, with the guest's force constants, 4 runs (108 to 109 atoms): 911 to 1,706 s each on 32 vCPUs (AMD EPYC, Intel Xeon).", "a r²SCAN search for a saddle in VASP, with the guest's force constants and a descent to its ends (109 atoms): 3,366 s on 32 vCPUs (AMD EPYC).", "PBEsol single points in VASP, with and without spin, 4 runs (108 to 109 atoms): 834 to 1,425 s each on 16 vCPUs (AMD EPYC, Intel Xeon).", "a search for single sites' forms with the learned potential PET-MAD-S 1.6, which only proposes structures, 2 runs (107 atoms): 406 to 412 s each on 4 vCPUs (AMD EPYC).", "a search for single sites' forms with the learned potential PET-OMat-S 1.0, which only proposes structures, 2 runs (107 atoms): 220 to 235 s each on 4 vCPUs (AMD EPYC).", "a r²SCAN relaxation in VASP, 2 runs (107 atoms): 782 to 857 s each on 32 vCPUs (AMD EPYC).", "a search for the guest's forms at a vacancy with the learned potential PET-OMat-S 1.0, which only proposes structures, 4 runs (108 atoms): 87 to 117 s each on 8 vCPUs (AMD EPYC, Intel Xeon).", "a search for the guest's forms at a vacancy with the learned potential PET-MAD-S 1.6, which only proposes structures, 2 runs (108 atoms): 246 to 280 s each on 8 vCPUs (AMD EPYC)."]}